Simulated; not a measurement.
{"series": "Thermal ALD from Ti(CH3CH(CH3)O)4 and Al(CH3)2Cl and then H2", "what_changes": "the film or its face", "about": "These values are gathered from the members' own records, and the series may have further members that aren't given here. A pair of members is compared in the methods that have both. The methods disagree on it if two put it in opposite orders, each by more than any stated margin, and it's otherwise too close to tell if one is within that margin. Signs are counted likewise. A percentage is null where the mean size is within the margin. Agreement between methods doesn't show that they're right.", "quantities": [{"quantity": "the lowest temperature at which one dose of the precursor by itself leaves a C atom a nm² in broken ligands, in K", "methods_and_checks": ["Our own mean-field simulations of thermal ALD on one face of the film, every 25 °C from 50 to 650 °C, with rate constants from plane-wave DFT: rev-vdW-DF2's structures and vibrations, and each functional's single points. Doses are 10 Pa of the precursor for 2 s and 100 Pa of each co-reactant for 10 s. optB88-vdW is close kin to rev-vdW-DF2, and RPBE has no dispersion, which can give a molecule a false barrier to landing. The model has only the film's own surface and buries free carbon only where a quantity says so, so it can miss the decomposition that ends a real window. It assumes that by-products never return, so that an uphill cycle can run, that a dose of Si or B limits itself, and that just one layer of a compound film can react in a cycle, and mixes freely. It also assumes that H and a co-reactant's own species don't crowd the precursor's, though in DFT's layers they do. Many windows rest on that, so a note gives rev-vdW-DF2's value with shared crowding where it differs. Each cycle has its own list of steps, whose choice can change a carbon-bearing precursor's growth hundreds of times, and decide whether there is any. A full layer can jam, since a step's products need their whole size in it, which can give a false lack of growth. Growth can be very sensitive to those sizes: making one residue 7% smaller cut one cycle's a hundredfold, and giving fragments that differ only in H their own sizes, in place of one, moved some onsets by over 200 K, in several functionals alike. Growth counts as the film's where it's near its composition, the precursor doesn't go on depositing with its residues, and no one foreign solid stays favoured, with over one atom a nm² of its foreign elements on the face, through all the doses (in unlimited growth, the precursor's) of the last cycle, or of most of the last ones where they swing. One usually is after some dose, so a real film may be impure. Growth doesn't count as self-limited where a longer dose of the precursor, or of a co-reactant with Al or Zn, was found to raise the deposit steeply, to several layers. All four functionals put every checked deposition from a halide, a carbonyl or RuO4 too far uphill, by about half of its enthalpy's mean size, so a lack of growth, or etching, may be false even where they agree. This model missed our pass mark against published processes (70% of each outcome right, and temperatures within 50 K, better than guessing their median and 75% in order). So did an earlier version, whose cases guided its changes. It ran at its own doses, on flat faces, and is fitted to no case, but wasn't built blind to any. Growth counted, self-limited or not, at any temperature that the paper tried, unless one foreign solid stayed favoured. The figures are rev-vdW-DF2's. Its new cases are too few for a pass. Of 6 processes that grew the metal, it grew it in 3, but all of those are just old cases with one more dose. In 6 that grew an oxide or a nitride, it grew no metal, but nothing else either. For 7 precursors, its temperatures of decomposition were a mean 219 K from the published ones (42% of the absolute temperature; +162 K with its sign), or 120 K (23%; +40 K) if their carbon can become graphite, against 85 K for guessing their median. Many of the published ones are only upper bounds, and one is disputed. On the old cases, which are no test of the changes, it grew the metal in 19 of the 24 that did (RPBE in 4, and rev-vdW-DF2 in 2 if every adsorbate crowds every other), and wrongly in 3 of the 11 that didn't. It was off by 78 K (16%; +58 K) in 18 lowest reported temperatures of growth, against 47 K for guessing, and by 267 K (50%; +255 K) in 8 of decomposition, or 126 K (24%; +37 K) with graphite, against 86 K. Temperatures outside 50 to 650 °C count as those ends, and without graphite 9 of the 15 precursors didn't decompose below 650 °C. Most of the processes that grew the metal burn the ligands of Ru, Rh or Ir, and none confirms the model's growth from a chloride, or of a silicide or an aluminide. The model also missed our pass mark on published processes for Co, Cu, Ni, Pt, W and four nitrides, with no silicide or aluminide among them. They were listed beforehand, but the model was then changed after runs on closely related cycles, and a few weren't calculated. In rev-vdW-DF2 it grew the metal in 13 of 15 that did (7 if every adsorbate crowds every other, and 4 in RPBE), though two of those were only a Cu precursor's own decomposition. The count stayed at 13 until more of nitrogen's steps were added, which made it 14, but that came after these results had been seen, so the gain is no test. It grew the metal in just 2 of 12 more that had been set aside as poorer tests. It grew a conducting nitride in 2 of 10 that did, and only from 450 °C. Of 28 that gave an oxide, another nitride or nothing, it wrongly grew the conductor in 11 (4 with that crowding), and nothing in 14. With O₂ or O₃ as the only co-reactant, all 12 processes of Co, Cu, Ni and W really gave oxides, but it gave the metal in 7. It was off by a mean 122 K (23% of the absolute temperature; +89 K with its sign) in 11 lowest reported temperatures of growth, most of all on the nitrides, against 79 K for guessing their median. In 11 temperatures of decomposition, many only bounds and none on Cu or Ni, it was off by 264 K (51%; +264 K), or 135 K (26%; +84 K) with graphite, against 66 K. Those figures count as 650 °C the 2 that didn't grow below that, and the 7 that didn't decompose (1 with graphite)."], "members": [{"member": "Al₃Ti(110)", "note": "None up to 923 K in RPBE. Perhaps lower in rev-vdW-DF2 and optB88-vdW. The precursor's carbon has no sink in the model's main runs, so any that stays shuts the face, and limits the growth by assumption. A lack of deposition by the precursor alone, or a window's upper end, is therefore no sign that it's stable. In the other limit, if its carbon can also become graphite with no barrier, which may be too easy, the precursor alone still stops up to 650 °C in rev-vdW-DF2. Other residues, or fragments that don't reach bare C, can still shut the face, so that is no sign of stability either. Near or below the simulated amounts of O*, DFT's layers rebuild the face or react, so their saturation is unsure, and a real face may go on reacting.", "rev-vdW-DF2": 323.0, "r²SCAN+rVV10": 348.0, "optB88-vdW": 323.0}, {"member": "γ-TiAl(110)", "note": "None up to 923 K in RPBE. With shared crowding, 348 K. The precursor's carbon has no sink in the model's main runs, so any that stays shuts the face, and limits the growth by assumption. A lack of deposition by the precursor alone, or a window's upper end, is therefore no sign that it's stable. In the other limit, if its carbon can also become graphite with no barrier, which may be too easy, the precursor alone still stops up to 650 °C in rev-vdW-DF2. Other residues, or fragments that don't reach bare C, can still shut the face, so that is no sign of stability either. Near or below the simulated amounts of C* and O*, DFT's layers rebuild the face or react, so their saturation is unsure, and a real face may go on reacting.", "rev-vdW-DF2": 498.0, "r²SCAN+rVV10": 573.0, "optB88-vdW": 523.0}], "agreement": {"margin": 25.0, "all methods": {"on_each_member's_sign": {"agree": 2, "disagree": 0}, "on_each_pair's_order": {"agree": 1, "disagree": 0}}, "r²SCAN+rVV10 against rev-vdW-DF2": {"on_each_member's_sign": {"agree": 2, "disagree": 0}, "on_each_pair's_order": {"agree": 1, "disagree": 0}, "mean_difference": 50.0, "mean_absolute_difference_as_percent_of_the_mean_size": 12.2, "mean_absolute_difference_in_changes_between_members_as_percent_of_their_mean_size": 28.6}, "optB88-vdW against rev-vdW-DF2": {"on_each_member's_sign": {"agree": 2, "disagree": 0}, "on_each_pair's_order": {"agree": 1, "disagree": 0}, "mean_difference": 12.5, "mean_absolute_difference_as_percent_of_the_mean_size": 3.0, "mean_absolute_difference_in_changes_between_members_as_percent_of_their_mean_size": 14.3}}}, {"quantity": "the width of the film's window of self-limited growth up to 400 °C, in K (25 for each temperature in it)", "methods_and_checks": ["Our own mean-field simulations of thermal ALD on one face of the film, every 25 °C from 50 to 650 °C, with rate constants from plane-wave DFT: rev-vdW-DF2's structures and vibrations, and each functional's single points. Doses are 10 Pa of the precursor for 2 s and 100 Pa of each co-reactant for 10 s. optB88-vdW is close kin to rev-vdW-DF2, and RPBE has no dispersion, which can give a molecule a false barrier to landing. The model has only the film's own surface and buries free carbon only where a quantity says so, so it can miss the decomposition that ends a real window. It assumes that by-products never return, so that an uphill cycle can run, that a dose of Si or B limits itself, and that just one layer of a compound film can react in a cycle, and mixes freely. It also assumes that H and a co-reactant's own species don't crowd the precursor's, though in DFT's layers they do. Many windows rest on that, so a note gives rev-vdW-DF2's value with shared crowding where it differs. Each cycle has its own list of steps, whose choice can change a carbon-bearing precursor's growth hundreds of times, and decide whether there is any. A full layer can jam, since a step's products need their whole size in it, which can give a false lack of growth. Growth can be very sensitive to those sizes: making one residue 7% smaller cut one cycle's a hundredfold, and giving fragments that differ only in H their own sizes, in place of one, moved some onsets by over 200 K, in several functionals alike. Growth counts as the film's where it's near its composition, the precursor doesn't go on depositing with its residues, and no one foreign solid stays favoured, with over one atom a nm² of its foreign elements on the face, through all the doses (in unlimited growth, the precursor's) of the last cycle, or of most of the last ones where they swing. One usually is after some dose, so a real film may be impure. Growth doesn't count as self-limited where a longer dose of the precursor, or of a co-reactant with Al or Zn, was found to raise the deposit steeply, to several layers. All four functionals put every checked deposition from a halide, a carbonyl or RuO4 too far uphill, by about half of its enthalpy's mean size, so a lack of growth, or etching, may be false even where they agree. This model missed our pass mark against published processes (70% of each outcome right, and temperatures within 50 K, better than guessing their median and 75% in order). So did an earlier version, whose cases guided its changes. It ran at its own doses, on flat faces, and is fitted to no case, but wasn't built blind to any. Growth counted, self-limited or not, at any temperature that the paper tried, unless one foreign solid stayed favoured. The figures are rev-vdW-DF2's. Its new cases are too few for a pass. Of 6 processes that grew the metal, it grew it in 3, but all of those are just old cases with one more dose. In 6 that grew an oxide or a nitride, it grew no metal, but nothing else either. For 7 precursors, its temperatures of decomposition were a mean 219 K from the published ones (42% of the absolute temperature; +162 K with its sign), or 120 K (23%; +40 K) if their carbon can become graphite, against 85 K for guessing their median. Many of the published ones are only upper bounds, and one is disputed. On the old cases, which are no test of the changes, it grew the metal in 19 of the 24 that did (RPBE in 4, and rev-vdW-DF2 in 2 if every adsorbate crowds every other), and wrongly in 3 of the 11 that didn't. It was off by 78 K (16%; +58 K) in 18 lowest reported temperatures of growth, against 47 K for guessing, and by 267 K (50%; +255 K) in 8 of decomposition, or 126 K (24%; +37 K) with graphite, against 86 K. Temperatures outside 50 to 650 °C count as those ends, and without graphite 9 of the 15 precursors didn't decompose below 650 °C. Most of the processes that grew the metal burn the ligands of Ru, Rh or Ir, and none confirms the model's growth from a chloride, or of a silicide or an aluminide. The model also missed our pass mark on published processes for Co, Cu, Ni, Pt, W and four nitrides, with no silicide or aluminide among them. They were listed beforehand, but the model was then changed after runs on closely related cycles, and a few weren't calculated. In rev-vdW-DF2 it grew the metal in 13 of 15 that did (7 if every adsorbate crowds every other, and 4 in RPBE), though two of those were only a Cu precursor's own decomposition. The count stayed at 13 until more of nitrogen's steps were added, which made it 14, but that came after these results had been seen, so the gain is no test. It grew the metal in just 2 of 12 more that had been set aside as poorer tests. It grew a conducting nitride in 2 of 10 that did, and only from 450 °C. Of 28 that gave an oxide, another nitride or nothing, it wrongly grew the conductor in 11 (4 with that crowding), and nothing in 14. With O₂ or O₃ as the only co-reactant, all 12 processes of Co, Cu, Ni and W really gave oxides, but it gave the metal in 7. It was off by a mean 122 K (23% of the absolute temperature; +89 K with its sign) in 11 lowest reported temperatures of growth, most of all on the nitrides, against 79 K for guessing their median. In 11 temperatures of decomposition, many only bounds and none on Cu or Ni, it was off by 264 K (51%; +264 K), or 135 K (26%; +84 K) with graphite, against 66 K. Those figures count as 650 °C the 2 that didn't grow below that, and the 7 that didn't decompose (1 with graphite)."], "members": [{"member": "Al₃Ti(110)", "note": "The precursor's carbon has no sink in the model's main runs, so any that stays shuts the face, and limits the growth by assumption. A lack of deposition by the precursor alone, or a window's upper end, is therefore no sign that it's stable. In the other limit, if its carbon can also become graphite with no barrier, which may be too easy, the precursor alone still stops up to 650 °C in rev-vdW-DF2. Other residues, or fragments that don't reach bare C, can still shut the face, so that is no sign of stability either. Up to 400 °C the film is etched as TiCl4 in only some functionals (225 to 275 °C in RPBE), so that may be their error. Near or below the simulated amounts of O*, DFT's layers rebuild the face or react, so their saturation is unsure, and a real face may go on reacting.", "rev-vdW-DF2": 0.0, "r²SCAN+rVV10": 0.0, "optB88-vdW": 0.0, "RPBE": 0.0}, {"member": "γ-TiAl(110)", "note": "The precursor's carbon has no sink in the model's main runs, so any that stays shuts the face, and limits the growth by assumption. A lack of deposition by the precursor alone, or a window's upper end, is therefore no sign that it's stable. In the other limit, if its carbon can also become graphite with no barrier, which may be too easy, the precursor alone still stops up to 650 °C in rev-vdW-DF2. Other residues, or fragments that don't reach bare C, can still shut the face, so that is no sign of stability either. Up to 400 °C the film is etched as TiCl4 in only some functionals (200 to 250 °C in rev-vdW-DF2; 175 to 250 °C in optB88-vdW), so that may be their error. Near or below the simulated amounts of C* and O*, DFT's layers rebuild the face or react, so their saturation is unsure, and a real face may go on reacting.", "rev-vdW-DF2": 0.0, "r²SCAN+rVV10": 0.0, "optB88-vdW": 0.0, "RPBE": 0.0}], "agreement": {"margin": 25.0, "all methods but RPBE": {"on_each_member's_sign": {"agree": 0, "disagree": 0, "too_close_to_tell": 2}, "on_each_pair's_order": {"agree": 0, "disagree": 0, "too_close_to_tell": 1}}, "all methods": {"on_each_member's_sign": {"agree": 0, "disagree": 0, "too_close_to_tell": 2}, "on_each_pair's_order": {"agree": 0, "disagree": 0, "too_close_to_tell": 1}}, "r²SCAN+rVV10 against rev-vdW-DF2": {"on_each_member's_sign": {"agree": 0, "disagree": 0, "too_close_to_tell": 2}, "on_each_pair's_order": {"agree": 0, "disagree": 0, "too_close_to_tell": 1}, "mean_difference": 0.0, "mean_absolute_difference_as_percent_of_the_mean_size": null, "mean_absolute_difference_in_changes_between_members_as_percent_of_their_mean_size": null}, "optB88-vdW against rev-vdW-DF2": {"on_each_member's_sign": {"agree": 0, "disagree": 0, "too_close_to_tell": 2}, "on_each_pair's_order": {"agree": 0, "disagree": 0, "too_close_to_tell": 1}, "mean_difference": 0.0, "mean_absolute_difference_as_percent_of_the_mean_size": null, "mean_absolute_difference_in_changes_between_members_as_percent_of_their_mean_size": null}, "RPBE against rev-vdW-DF2": {"on_each_member's_sign": {"agree": 0, "disagree": 0, "too_close_to_tell": 2}, "on_each_pair's_order": {"agree": 0, "disagree": 0, "too_close_to_tell": 1}, "mean_difference": 0.0, "mean_absolute_difference_as_percent_of_the_mean_size": null, "mean_absolute_difference_in_changes_between_members_as_percent_of_their_mean_size": null}}}]}